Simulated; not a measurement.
{"property": "energy of slip along a plane", "host": "Cu3Au", "host_structure": "L1₂", "slip": "slip by 1/6[1 1 -2] on (1 1 1)", "condition": "+3% of normal strain", "series": ["The slip by 1/6[1 1 -2] on (1 1 1) in L1₂ Cu3Au, by normal strain"], "definition": "It's the generalised stacking-fault energy: the excess over the perfect crystal, for each unit of area, as the crystal above a plane slips on that below. Its highest value is the unstable fault energy, and isn't a dislocation's Peierls barrier. On the straight path the atoms and the cell relax only along the normal. No atom relaxes along the vector, and the plane keeps its smallest cell, so a lower route may exist. Where the plane has unlike gaps between its layers of atoms, the curve is for one of them, which the structure shows. The strain lies along the normal, with the plane's lattice held. Every functional's energy is at r²SCAN's constant normal stress, and counts the work done against that, which is most of the strain's effect, so their agreement on it says little.", "method": "r²SCAN, with plane waves and PAW, in a leaning periodic cell of 40 atoms with no vacuum, and one slip plane in its 22 Å. The learned potential PET-MAD mapped 77 shifts, up to 0.5 Å to either side of the straight path, in the unstrained neutral crystal. It found no route over 4% lower, and r²SCAN's top fell by under 2% when it was shaken and freed sideways. The plane waves faded out smoothly about a cutoff of 450 eV, with Gaussian smearing of 0.2 eV, and energies are taken to zero width. It was relaxed on 11×11×3 k-points, and its energy is on 15×15×4. The DFT code's search for lower electronic states ran on each final structure, on the coarser mesh, and included magnetic ones. PBEsol, RPBE and LDA repeated the highest points and the end as single points on r²SCAN's structures, at 360, 360 and 360 eV. The structures were scaled by 0.994 for PBEsol, 1.024 for RPBE and 0.983 for LDA, which brings the pure host to that functional's own volume. There is no spin–orbit coupling, and no vibration or temperature. Neighbours are listed out to 3.22 Å, or to 1.22 times the nearest one's distance if that is more.", "known_errors": "The energy of slip hasn't been checked against measurements. Cells half as long again moved six curves' tops by 0.3% on average. A search on a wider grid, with about four times the points, found no lower unbroken path for any of 20 curves drawn at random. The effect of strain or of carriers hasn't been checked against measurements.", "geometry_r2SCAN": {"vector_in_the_printed_cells_ang": [-1.32, -0.762, 0.0], "its_length_ang": 1.524, "gap_between_the_atomic_planes_ang": 2.22}, "straight_path": {"highest_energy_mJ_per_m2": {"r2SCAN": 149, "PBEsol": 153, "RPBE": 109, "LDA": 167}, "agreement": "The methods agree on the sign. They span 58, or 40% of their mean size.", "its_share_of_the_vector": 0.64, "steepest_slope_r2SCAN_GPa": 2.5, "curve_r2SCAN": {"share_of_the_vector": [0.1, 0.2, 0.3, 0.4, 0.5, 0.6, 0.64, 0.7, 0.8, 0.9, 1.0], "energy_mJ_per_m2": [13.8, 46.6, 84.2, 117, 139, 149, 149, 148, 139, 132, 136], "restoring_stress_GPa": [1.7, 2.42, 2.36, 1.82, 1.05, 0.26, -0.02, -0.37, -0.63, -0.24, 0.99], "expansion_along_the_normal_ang": [0.01, 0.02, 0.05, 0.06, 0.07, 0.08, 0.08, 0.07, 0.06, 0.06, 0.06], "shortest_distance_across_the_plane_ang": ["Cu–Cu 2.65", "Cu–Cu 2.63", "Cu–Cu 2.62", "Cu–Cu 2.62", "Cu–Cu 2.62", "Cu–Cu 2.62", "Cu–Cu 2.62", "Cu–Cu 2.62", "Cu–Cu 2.62", "Cu–Cu 2.64", "Cu–Cu 2.65"]}, "at_the_highest_point_r2SCAN": {"on_the_coarser_mesh_mJ_per_m2": 155, "nearest_inequivalent_atoms": [{"element": "Au", "height_ang": -1.16, "neighbours_ang": "6 Cu at 2.640, 2 Cu at 2.670, 2 Cu at 2.688, 1 Cu at 2.702, 1 Au at 3.091", "bader_charge_e": -0.55}, {"element": "Cu", "height_ang": 1.08, "neighbours_ang": "2 Cu at 2.619, 2 Au at 2.641, 4 Cu at 2.641, 2 Cu at 2.737, 1 Au at 2.746, 1 Cu at 3.004", "bader_charge_e": 0.16}, {"element": "Au", "height_ang": 1.14, "neighbours_ang": "6 Cu at 2.640, 2 Cu at 2.670, 2 Cu at 2.688, 1 Cu at 2.702, 1 Au at 3.091", "bader_charge_e": -0.55}, {"element": "Cu", "height_ang": 1.16, "neighbours_ang": "1 Cu at 2.619, 2 Au at 2.640, 4 Cu at 2.641, 1 Au at 2.670, 1 Cu at 2.672, 1 Au at 2.681, 1 Cu at 2.686, 1 Cu at 3.119", "bader_charge_e": 0.19}, {"element": "Cu", "height_ang": 3.35, "neighbours_ang": "2 Au at 2.640, 4 Cu at 2.640, 1 Cu at 2.672, 1 Au at 2.688, 2 Cu at 2.699, 1 Au at 2.699, 1 Cu at 2.737", "bader_charge_e": 0.2}, {"element": "Au", "height_ang": 3.36, "neighbours_ang": "6 Cu at 2.640, 2 Cu at 2.681, 3 Cu at 2.690, 1 Cu at 2.746", "bader_charge_e": -0.57}], "cell_ang": [[5.281, 0.0, 0.0], [2.64, 4.573, 0.0], [1.795, 1.037, 22.279]], "atoms_ang": ["Cu 3.960 3.811 1.074", "Cu 5.281 1.524 1.074", "Cu 6.601 3.811 1.073", "Au 2.640 1.524 1.073", "Cu 3.960 0.762 3.295", "Cu 2.640 3.049 3.295", "Cu 1.320 0.762 3.294", "Au 5.281 3.049 3.294", "Cu 6.601 2.287 5.515", "Cu 5.281 4.573 5.515", "Cu 3.960 2.287 5.514", "Au 7.921 4.573 5.515", "Cu 3.960 3.811 7.742", "Cu 5.281 1.524 7.742", "Cu 6.601 3.811 7.725", "Au 2.640 1.524 7.731", "Cu 3.960 0.762 9.937", "Cu 2.640 3.049 9.937", "Cu 1.320 0.762 10.015", "Au 5.281 3.049 9.956", "Cu 5.756 1.799 12.268", "Cu 4.436 4.085 12.268", "Cu 3.116 1.799 12.189", "Au 7.076 4.085 12.249", "Cu 3.116 3.323 14.463", "Cu 4.436 1.037 14.463", "Cu 5.756 3.323 14.480", "Au 1.795 1.037 14.473", "Cu 5.756 4.847 16.689", "Cu 7.076 2.561 16.689", "Cu 8.396 4.847 16.691", "Au 4.436 2.561 16.689", "Cu 5.756 1.799 18.909", "Cu 4.436 4.085 18.909", "Cu 3.116 1.799 18.911", "Au 7.076 4.085 18.911", "Cu 3.116 3.323 21.131", "Cu 4.436 1.037 21.131", "Cu 5.756 3.323 21.132", "Au 1.795 1.037 21.132"]}}, "straight_path's_end": "It still bears a restoring stress of +1 GPa in r²SCAN, so it isn't at a minimum, and its energy would fall if it relaxed along the vector.", "energy_at_the_straight_path's_end_mJ_per_m2": {"r2SCAN": 136, "PBEsol": 131, "RPBE": 94.3, "LDA": 147}, "perfect_crystal_r2SCAN": {"space_group": "Pm-3m (221)", "unstrained_cell_to_which_the_indices_refer": {"a_ang": 3.734, "b_ang": 3.734, "c_ang": 3.734, "alpha": 90.0, "beta": 90.0, "gamma": 90.0}, "bulk_modulus_at_fixed_shape_and_sites_GPa": 161, "stress_xx_yy_zz_GPa_tension_positive": [3.0, 3.0, 6.8], "atoms": [{"element": "Cu", "neighbours_ang": "2 Au at 2.640, 4 Cu at 2.640, 2 Au at 2.693, 4 Cu at 2.693", "bader_charge_e": 0.19}, {"element": "Au", "neighbours_ang": "6 Cu at 2.640, 6 Cu at 2.693", "bader_charge_e": -0.58}]}, "run_times": ["r²SCAN relaxation of the perfect crystal, in the DFT code (4 atoms): 24 s on 8 vCPUs (AMD EPYC).", "a search of paths of slip on the learned potential PET-MAD (24 atoms): 32 s on 16 vCPUs (AMD EPYC).", "r²SCAN single points of the perfect crystal, in the DFT code (40 atoms): 894 s on 8 vCPUs (AMD EPYC 9755).", "r²SCAN relaxations and single points along a slip, in the DFT code, 11 runs (40 atoms): 1,037 to 1,342 s each on 16 vCPUs (AMD EPYC 9755).", "r²SCAN relaxations and single points along a slip, in the DFT code (40 atoms): 63 s on one H100.", "PBEsol search for the perfect crystal's volume, in the DFT code (4 atoms): 5 s on 8 vCPUs (AMD EPYC).", "PBEsol single points on r²SCAN's structures, in the DFT code (40 atoms): 775 s on 16 vCPUs (AMD EPYC 9755).", "RPBE search for the perfect crystal's volume, in the DFT code (4 atoms): 9 s on 8 vCPUs (AMD EPYC).", "RPBE single points on r²SCAN's structures, in the DFT code (40 atoms): 1,120 s on 16 vCPUs (AMD EPYC 9755).", "LDA search for the perfect crystal's volume, in the DFT code (4 atoms): 6 s on 8 vCPUs (AMD EPYC).", "LDA single points on r²SCAN's structures, in the DFT code (40 atoms): 804 s on 16 vCPUs (AMD EPYC 9755)."]}